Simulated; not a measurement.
{"formula": "FrZnGaF6", "space_group": "Imma", "property": "effective masses", "method": {"name": "r²SCAN without spin–orbit coupling or phonons, as the bare bands' conductivity masses, averaged over each edge's carriers at 300 K", "program": "The DFT code and BoltzTraP2 26.3.1", "known_error": "In our tests against HSE06 with spin–orbit coupling, r²SCAN's mean masses were 8% off for the electrons of 12 semiconductors and 13% off for the holes of nine, which were mostly too light."}, "notes": ["A carrier's mass is the harmonic mean over directions.", "The distance to the next band is the least at one k-point, among the states within 0.1 eV of the edge.", "The remaining notes are on the crystal's structure and ground state.", "Nearly all the compounds of Fr from which the hull is built are copies of like elements' compounds, so a missing competing phase is likelier than usual.", "The gap of a halide in r²SCAN is typically 25 to 35% too narrow, by our tests."], "values": {"electron_mass_mₑ": 0.45, "electron_masses_by_direction_mₑ": {"along a": 0.44, "along b": 0.45, "along c": 0.45}, "electron_density_of_states_mass_mₑ": 0.44, "effective_density_of_conduction_states_at_300_K_per_cm3": 7.4e+18, "conduction_bottom_at": "Γ", "distance_to_the_next_conduction_band_eV": 3.63, "hole_mass_mₑ": 2.2, "hole_masses_by_direction_mₑ": {"along a": 1.0, "along c": 4.6, "along b": 5.8}, "hole_density_of_states_mass_mₑ": 2.7, "effective_density_of_valence_states_at_300_K_per_cm3": 1.1e+20, "valence_top_at": "Γ", "distance_to_the_next_valence_band_eV": 0.7}, "structure": {"cell": {"a": 7.298, "b": 7.343, "c": 10.382}, "sites": [["Fr", "4e", 0, 0.25, 0.6231], ["Zn", "4c", 0.25, 0.25, 0.25], ["Ga", "4a", 0, 0, 0], ["F", "4e", 0, 0.25, 0.3225], ["F", "4e", 0, 0.25, 0.9422], ["F", "16j", 0.1835, 0.0479, 0.1215]], "relaxed_in": "r²SCAN", "starting_structure": "a guess, made by putting other elements into another crystal's structure, with its cell estimated from like compounds, by learned potentials and a fit to DFT's volumes"}, "ground_state": {"method": "r²SCAN", "program": "dft", "energy_above_hull_meV_per_atom": 0, "magnetic_order": "none"}, "run_times": {"this_property": ["r²SCAN single point with band energies, 5 runs (18 atoms, 45 k-points): from 11 s (bands at 38 k-points) to 60 s (bands at 320 k-points) on 16 vCPUs (Intel Xeon), summing to 3.3 min.", "r²SCAN single point with band energies (18 atoms, 45 k-points, bands at 21 k-points): 43 s on 4 vCPUs (Intel Xeon).", "BoltzTraP2, band interpolation and Boltzmann transport (18 atoms, 2 bands, 485 irreducible k-points): 11 s on 4 vCPUs (AMD EPYC).", "Together these used 57 vCPU-minutes."]}}